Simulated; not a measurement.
{"title": "He dissolved in ZrN, between its sites and at its vacancies", "series": ["He in conducting nitrides, at vacancies", "He in conducting nitrides, between the sites", "Light impurities in ZrN, at N vacancies", "Light impurities in ZrN, at Zr vacancies", "Light impurities in ZrN, between the sites"], "method": "Plane-wave PAW DFT in VASP 6.6.1, in a neutral periodic cell of the ideal crystal, of fixed size, with no spin–orbit coupling. The supercells have no spin, though PBEsol tested the guest's main structures for a moment. The learned potentials PET-MAD-S 1.6 and PET-OMAD-S 1.0 proposed structures and shaped the optimiser's steps, and give none of the values. r²SCAN relaxed them with quicker settings: a coarse 2×2×2 k-mesh, a smearing of 0.2 eV, a cutoff of 400 eV, and softer PAW datasets, some with fewer semicore shells. Those also gave the guest's force constants, by central differences with the host held still. Its final energies are single points at 500 eV, with the recommended or harder datasets, on a 6×6×6 mesh in the coarse mesh's density (Harris's energy), extrapolated from a smearing of 0.1 eV to none. For those each structure was given any symmetry that it had within 0.1 Å, and stretched to those datasets' lattice, which was relaxed at 800 eV. r²SCAN+rVV10, PBEsol and RPBE gave single points at those structures on the coarse mesh, stretched to each one's own lattice (for r²SCAN+rVV10 only to first order, by the pressure), and take r²SCAN's correction for the mesh and its force constants. Each relaxed its own gases and elements.", "search": "Each potential relaxed the guest from starts all over the crystal and within 2.8 Å of each vacancy, and shook the lowest forms. Forms with a neighbour of another element in the vacancy, and the guest at that neighbour's site, were also sought. r²SCAN screened the unlike low ones by single points, and relaxed the likeliest. A lower form can be missed, and the guest meets no other defect or guest. Twenty random cases were searched again, harder and from another seed but with the same potentials. They gave no lower interstitial, and one trap that was 0.04 eV lower. ", "definitions": "A solution energy is that of putting one guest atom in the crystal, in the lowest form found, and is positive where that costs energy. It's static unless it has the zero-point energies, of the guest and the gas alone. At a vacancy the guest may take the empty site or lie beside it, and the removed atom joins its own pure element (N₂ gas; hexagonal close-packed Zr), so those energies are lower in a crystal that is poor in that element, and the sites are not for one equilibrium. A binding energy is that gained when an interstitial guest meets a vacancy that is already there. A solubility is the guests per host atom in equilibrium with 1 bar of each named gas, for an ideal gas and guests that don't meet. Above about −2 it only says how far the guest's activity must fall for the solution to be dilute, and any compound that the guest forms with the host would cap it. Values at a temperature count the guest's own harmonic vibrations and its equivalent places, but not the host's vibrations, expansion, melting or changes of phase, which can be worth a decade or two. A relaxation volume is the defect's swelling of the crystal at a fixed shape: the rise in the cell's pressure times its volume, over the bulk modulus for an even scaling of the perfect crystal. A free crystal's can differ much where the crystal is anisotropic or its atoms shift under pressure, and a small one even in sign. The strain energy is roughly what the even swelling would release, and hasn't been taken off.", "known_errors": "We found no sound measurement for this sort of guest and host, so these values are unchecked. In tests, a still finer mesh moved solution and binding energies by up to 0.07 eV (6%) in eight cases, harder datasets at 600 eV by up to 0.04 eV (1%) in six, and a self-consistent density moved five solution energies by up to 0.03 eV (1%). Seventeen metals' vacancies were within 3% of a second program's. The fine mesh's own correction can be 0.6 eV (20 to 60%), so the other methods, which borrow it, aren't wholly independent. The cell's size wasn't tested. Relaxation volumes come from the coarse mesh, and were up to 12% off for five interstitials, and probably about 20% for copper's vacancy, though one doubtful test gave 50%.", "host": {"name": "ZrN", "structure": "rock salt", "space_group": "Fm-3m (225)", "r²SCAN lattice constants, Å": [4.586, 4.586, 4.586], "r²SCAN bulk modulus, under a uniform stretch with no relaxation, GPa": 263, "supercell": "128 sites, about 13 Å or more from their images", "formation energy, eV per atom": {"r²SCAN": -1.94, "r²SCAN+rVV10": -2.03, "PBEsol": -1.94, "RPBE": -1.55}, "r²SCAN mean Bader charges, e": {"Zr": 1.96, "N": -1.96}}, "forms": {"as an interstitial": {"solution energy, eV": {"from He gas": {"static": {"r²SCAN": 3.99, "r²SCAN+rVV10": 3.97, "PBEsol": 3.96, "RPBE": 4.17}, "with zero-point energies": {"r²SCAN": 4.13, "r²SCAN+rVV10": 4.11, "PBEsol": 4.1, "RPBE": 4.31}}}, "agreement": "r²SCAN, r²SCAN+rVV10, PBEsol and RPBE put the static solution energy from He gas from 3.96 to 4.17 eV, a spread of 5% of r²SCAN's value.", "log₁₀ of the solubility in this form": {"under He": {"100 °C": {"r²SCAN": -61.4, "r²SCAN+rVV10": -61.1, "PBEsol": -61.0, "RPBE": -63.8}, "400 °C": {"r²SCAN": -37.0, "r²SCAN+rVV10": -36.8, "PBEsol": -36.7, "RPBE": -38.3}, "800 °C": {"r²SCAN": -25.6, "r²SCAN+rVV10": -25.5, "PBEsol": -25.5, "RPBE": -26.5}}}, "r²SCAN's lowest form": {"form": "The guest lies 1.99 Å from the nearest site, which is one of N.", "guest's nearest atoms' distances, Å": {"N": [2.06, 2.06, 2.06, 2.06], "Zr": [2.1, 2.1, 2.1, 2.1]}, "guest's Bader charge, e": -0.11, "guest's Bader volume, Å³": 3.4, "quanta of the guest's vibrations, meV": [89, 89, 89], "relaxation volume, Å³": 5.1, "strain energy of the fixed cell, eV": 0.01, "atoms around the guest (x y z from it, Å)": "N -1.19 -1.19 -1.19; N -1.19 1.19 1.19; N 1.19 -1.19 1.19; N 1.19 1.19 -1.19; Zr -1.21 -1.21 1.21; Zr -1.21 1.21 -1.21; Zr 1.21 -1.21 -1.21; Zr 1.21 1.21 1.21"}}, "at the N vacancy": {"lone vacancy's formation energy, eV": {"r²SCAN": 3.48, "r²SCAN+rVV10": 3.66, "PBEsol": 3.41, "RPBE": 2.63}, "solution energy, with the making of the vacancy, eV": {"from He gas": {"static": {"r²SCAN": 6.66, "r²SCAN+rVV10": 6.81, "PBEsol": 6.45, "RPBE": 5.99}, "with zero-point energies": {"r²SCAN": 6.76, "r²SCAN+rVV10": 6.91, "PBEsol": 6.55, "RPBE": 6.1}}}, "binding energy, eV": {"static": {"r²SCAN": 0.81, "r²SCAN+rVV10": 0.82, "PBEsol": 0.92, "RPBE": 0.81}, "with zero-point energies": {"r²SCAN": 0.84, "r²SCAN+rVV10": 0.85, "PBEsol": 0.95, "RPBE": 0.84}}, "agreement": "r²SCAN, r²SCAN+rVV10, PBEsol and RPBE put the static binding energy from 0.81 to 0.92 eV, a spread of 14% of r²SCAN's value.", "log₁₀ of the vacancies per host atom that would trap half of the guests": {"100 °C": {"r²SCAN": -12.4, "r²SCAN+rVV10": -12.5, "PBEsol": -13.8, "RPBE": -12.4}, "400 °C": {"r²SCAN": -7.4, "r²SCAN+rVV10": -7.5, "PBEsol": -8.2, "RPBE": -7.4}, "800 °C": {"r²SCAN": -5.1, "r²SCAN+rVV10": -5.2, "PBEsol": -5.6, "RPBE": -5.1}}, "in r²SCAN": {"form": "The guest lies 1.21 Å from the nearest site, which is one of N. Site with no atom of its own within 0.7 Å: N (1.2 Å from the guest).", "guest's nearest atoms' distances, Å": {"Zr": [2.01, 2.01, 2.01], "N": [2.36, 2.36, 2.36]}, "guest's Bader charge, e": -0.15, "guest's Bader volume, Å³": 4.2, "quanta of the guest's vibrations, meV": [48, 78, 78], "relaxation volume, Å³": 4.1, "strain energy of the fixed cell, eV": 0.01, "atoms around the guest (x y z from it, Å)": "Zr -0.73 -1.72 -0.73; Zr -0.73 0.73 1.72; Zr 1.72 0.73 -0.73; N 1.60 0.68 1.60; N 1.60 -1.60 -0.68; N -0.68 -1.60 1.60; Zr 1.62 -1.62 1.62; Zr -3.03 0.69 -0.69; Zr -0.69 0.69 -3.03; Zr -0.69 3.03 -0.69; N -0.69 3.02 1.61; N -0.69 -1.61 -3.02; N 1.61 3.02 -0.69; N 1.61 0.69 -3.02; N -3.02 -1.61 -0.69; N -3.02 0.69 1.61"}}, "at the Zr vacancy": {"lone vacancy's formation energy, eV": {"r²SCAN": 2.6, "r²SCAN+rVV10": 2.85, "PBEsol": 3.43, "RPBE": 2.4}, "solution energy, with the making of the vacancy, eV": {"from He gas": {"static": {"r²SCAN": 3.25, "r²SCAN+rVV10": 3.44, "PBEsol": 4.05, "RPBE": 3.26}, "with zero-point energies": {"r²SCAN": 3.34, "r²SCAN+rVV10": 3.52, "PBEsol": 4.13, "RPBE": 3.34}}}, "binding energy, eV": {"static": {"r²SCAN": 3.34, "r²SCAN+rVV10": 3.38, "PBEsol": 3.34, "RPBE": 3.31}, "with zero-point energies": {"r²SCAN": 3.39, "r²SCAN+rVV10": 3.43, "PBEsol": 3.39, "RPBE": 3.36}}, "agreement": "r²SCAN, r²SCAN+rVV10, PBEsol and RPBE put the static binding energy from 3.31 to 3.38 eV, a spread of 2% of r²SCAN's value.", "log₁₀ of the vacancies per host atom that would trap half of the guests": {"100 °C": {"r²SCAN": -45.9, "r²SCAN+rVV10": -46.5, "PBEsol": -46.0, "RPBE": -45.6}, "400 °C": {"r²SCAN": -25.7, "r²SCAN+rVV10": -26.0, "PBEsol": -25.7, "RPBE": -25.5}, "800 °C": {"r²SCAN": -16.3, "r²SCAN+rVV10": -16.5, "PBEsol": -16.3, "RPBE": -16.2}}, "in r²SCAN": {"form": "The guest is on a site of Zr, 0.0 Å from its centre.", "guest's nearest atoms' distances, Å": {"N": [2.4, 2.4, 2.4, 2.4, 2.4, 2.4]}, "guest's Bader charge, e": -0.06, "guest's Bader volume, Å³": 5.8, "quanta of the guest's vibrations, meV": [55, 55, 55], "relaxation volume, Å³": -1.7, "strain energy of the fixed cell, eV": 0.0, "atoms around the guest (x y z from it, Å)": "N 2.40 0.00 0.00; N 0.00 2.40 0.00; N 0.00 0.00 -2.40; N 0.00 0.00 2.40; N 0.00 -2.40 0.00; N -2.40 0.00 0.00; Zr 0.00 2.25 2.25; Zr 0.00 -2.25 -2.25; Zr 2.25 0.00 2.25; Zr 2.25 -2.25 0.00; Zr -2.25 0.00 -2.25; Zr -2.25 2.25 0.00; Zr 2.25 2.25 0.00; Zr 2.25 0.00 -2.25; Zr 0.00 2.25 -2.25; Zr -2.25 -2.25 0.00; Zr -2.25 0.00 2.25; Zr 0.00 -2.25 2.25"}}}, "run_times": ["a perfect crystal, relaxed in r²SCAN in VASP, 3 runs (2 atoms): 53 to 218 s each on 32 vCPUs (AMD EPYC).", "a perfect crystal, relaxed in PBEsol in VASP, 2 runs (2 atoms): 59 to 96 s each on 32 vCPUs (AMD EPYC).", "a perfect crystal, relaxed in RPBE in VASP, 2 runs (2 atoms): 71 to 82 s each on 32 vCPUs (AMD EPYC).", "a perfect crystal, relaxed in r²SCAN+rVV10 in VASP, 2 runs (2 atoms): 97 to 293 s each on 32 vCPUs (AMD EPYC, Intel Xeon).", "a reference gas, relaxed in r²SCAN in VASP, with its vibrations, 2 runs (1 to 2 atoms): 48 to 351 s each on 16 vCPUs (AMD EPYC).", "a reference gas, relaxed in PBEsol in VASP, with its vibrations, 2 runs (1 to 2 atoms): 33 to 131 s each on 16 vCPUs (AMD EPYC).", "a reference gas, relaxed in RPBE in VASP, with its vibrations, 2 runs (1 to 2 atoms): 43 to 185 s each on 16 vCPUs (AMD EPYC).", "a reference gas, relaxed in r²SCAN+rVV10 in VASP, with its vibrations, 2 runs (1 to 2 atoms): 65 to 1,448 s each on 16 vCPUs (AMD EPYC).", "single points in r²SCAN and r²SCAN+rVV10 in VASP, with Bader charges by critic2, and r²SCAN's levels on the fine mesh, 7 runs (127 to 129 atoms): 3,592 to 6,910 s each on 32 vCPUs (AMD EPYC, Intel Xeon).", "a PBEsol single point in VASP, on the coarse mesh, 7 runs (127 to 129 atoms): 957 to 1,640 s each on 16 vCPUs (AMD EPYC, Intel Xeon).", "a RPBE single point in VASP, on the coarse mesh, 7 runs (127 to 129 atoms): 791 to 1,642 s each on 16 vCPUs (AMD EPYC, Intel Xeon).", "a search for forms and paths with the learned potential PET-MAD-S 1.6, which only proposes structures (129 atoms): 310 s on 8 vCPUs (Intel Xeon).", "a search for forms and paths with the learned potential PET-OMAD-S 1.0, which only proposes structures (129 atoms): 278 s on 8 vCPUs (AMD EPYC).", "the choice of the next runs, with any further paths from the learned potential PET-MAD-S 1.6, 3 runs: 2 s each on 4 vCPUs (AMD EPYC, Intel Xeon).", "a r²SCAN single point in VASP, to screen a proposed structure, 2 runs (129 atoms): 1,230 to 1,720 s each on 16 vCPUs (AMD EPYC, Intel Xeon).", "a r²SCAN relaxation in VASP, with the guest's force constants, 3 runs (128 to 129 atoms): 2,539 to 3,261 s each on 32 vCPUs (AMD EPYC).", "a r²SCAN search for a saddle in VASP, with the guest's force constants and a descent to its ends (129 atoms): 3,705 s on 32 vCPUs (AMD EPYC).", "PBEsol single points in VASP, with and without spin, 4 runs (128 to 129 atoms): 2,256 to 2,911 s each on 16 vCPUs (AMD EPYC, Intel Xeon).", "a search for single sites' forms with the learned potential PET-MAD-S 1.6, which only proposes structures, 2 runs (127 atoms): 425 to 513 s each on 4 vCPUs (AMD EPYC).", "a search for single sites' forms with the learned potential PET-OMat-S 1.0, which only proposes structures, 2 runs (127 atoms): 421 to 538 s each on 4 vCPUs (AMD EPYC).", "a r²SCAN relaxation in VASP, 2 runs (127 atoms): 2,337 to 2,758 s each on 32 vCPUs (AMD EPYC).", "a search for the guest's forms at a vacancy with the learned potential PET-MAD-S 1.6, which only proposes structures, 4 runs (128 atoms): 123 to 212 s each on 8 vCPUs (AMD EPYC, Intel Xeon).", "a search for the guest's forms at a vacancy with the learned potential PET-OMAD-S 1.0, which only proposes structures, 2 runs (128 atoms): 108 to 123 s each on 8 vCPUs (AMD EPYC, Intel Xeon)."]}